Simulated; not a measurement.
{"material": "P6/mmm TaB₂(0001) on P6₃/mmc MoS₂(0001)", "family": "metals on semiconductors and insulators", "design": {"substrate": "MoS2", "film": "TaB2", "fit": 1}, "method": "One abrupt interface between two stoichiometric slabs in vacuum, at 0 K, with the film strained to the substrate. Indices are on the axes of each space group's standard setting. Each crystal was relaxed beforehand in r²SCAN+rVV10 in VASP. The learned potential PET-MAD ranked its faces and endings, and with D3 chose the arrangement, and but for magnetic metals and some other magnets set the film's thinning and inner displacements and each slab's far face, which DFT holds as they are. r²SCAN+rVV10 in our DFT code (PAW, 480 eV, dipole correction) relaxed up to 6 Å on each side of the interface, and the same atoms of each slab alone, for up to three pairs of endings. The values are those of the pair with the highest work of separation less the cost of its two cuts, which is the potential's less what the bare slabs gain in DFT. Band edges are those of the unstrained bulk crystals in HSE06, plus any spin–orbit shift from r²SCAN in VASP, lined up by the atoms' potentials in each slab's middle, and followed to the interface along any field there.", "check_against_measurements": {"summary": "The barriers were compared with published measurements on 249 pairs, whatever face was measured and with a pair's two barriers related by its measured gap, and were 0.45 eV off for electrons and 0.53 for holes (root mean square), with the largest misses on wide gaps. Their differences between two substrates under one metal beat predicting none, though for electrons only narrowly without the gaps of over 5 eV, but those between two metals on one substrate didn't: they were 0.44 eV off against 0.38, though 70% of those measured at 0.2 eV or more had the right sign. The works were compared with those of 62 pairs, mostly from liquid drops on ceramics or glass and then raised by 28% (the median by which the solid metals' calculated surface energies exceed their liquids' measured surface tensions), and were 0.76 J/m² too high on average, most of all on nitrides, SiC and diamond, and their differences were worse than predicting none (1.04 against 0.54 J/m²). The dipole is unchecked. Where two metals' barriers were calculated to differ by 0.65 eV or more, the measured difference was typically a third of that, so a ranking of metals is the calculation's, and may not hold in real contacts. The 25 electron barriers that were calculated at 0.6 eV or less, with 1.5 eV or more for holes, were 0.5 eV too low on average. About a fifth of the library was added after this comparison: most of its magnets, ordered alloys and semimetals, every crystal of over 24 atoms, and those with Pr, Nd or a noble gas. Eleven electron barriers with those metals, seven of them Cr's, were then 0.77 eV off, or 0.43 without Cr on BN, which was 2.2 eV too low. Three more were stopped unfinished.", "properties": {"electron barrier": {"bar": "missed, with an error in a change of substrate of 0.63 eV, against a bar of 0.40 and 1.31 for predicting no change", "least_change_taken_as_resolved": "0.65 eV"}, "hole barrier": {"bar": "missed, with an error in a change of substrate of 0.80 eV, against a bar of 0.40 and 1.71 for predicting no change", "least_change_taken_as_resolved": "0.8 eV"}}, "failed": {"a barrier's change between two metals on one substrate": "an error of 0.44 eV, against a bar of 0.40 and 0.38 for predicting no change", "work of separation": "an error in a change of 1.04 J/m², against a bar of 0.45 and 0.54 for predicting no change"}}, "known_limit": "Against measurements of liquid metals on crystals with a gap, this method's works of separation did worse than predicting no change. They are those of ideal, clean faces, and can be many times the measured ones, above all on diamond, SiC and nitrides.", "warnings": ["Nothing tests how far the two crystals would react in time, or whether this interface could be grown. Other faces, endings or oxygen contents can give very different values."], "substrate": {"formula": "MoS2", "space_group": "P6_3/mmc", "lattice_lengths_A": [3.175, 3.175, 12.402], "face": "(0001)", "cells_in_the_ending": 1, "outer_planes_before_relaxing": "S, Mo at 1.6 Å", "on_the_relaxed_bare_face": "each element's outermost atom lies at a depth of 0.0 Å for S and 1.6 Å for Mo", "hse06_gap_eV": 1.45, "r2scan_rvv10_gap_without_spin_orbit_coupling_eV": 1.01, "spin_orbit_coupling_included": true, "bare_ionisation_energy_eV": 5.73, "bare_electron_affinity_eV": 4.29}, "film": {"formula": "TaB2", "space_group": "P6/mmm", "lattice_lengths_A": [3.082, 3.082, 3.31], "face": "(0001)", "cells_in_the_ending": 1, "outer_planes_before_relaxing": "Ta, B₂ at 1.7 Å", "on_the_relaxed_bare_face": "each element's outermost atom lies at a depth of 0.0 Å for Ta and 1.4 Å for B", "note": "The lattice lengths are the unstrained crystal's, and the bare levels the strained film's.", "bare_work_function_eV": 4.89}, "fit": "1 cell of TaB₂(0001) on 1 of MoS₂(0001), with [2-1-10] along [11-20], in 8.7 Å² and 24 atoms; the film is strained by +3.0% and +3.0% in the plane and −1.7% along its normal", "values": {"electron_barrier_eV": 0.76, "hole_barrier_eV": 0.68, "work_of_separation_J_per_m2": 2.35, "shortest_distance_across_A": 2.48, "interface_dipole_eV": -0.16}, "standard_errors": {}, "definitions": {"electron_barrier_eV": "The substrate's conduction edge less the Fermi level.", "hole_barrier_eV": "The Fermi level less the substrate's valence edge.", "work_of_separation_J_per_m2": "The energy to part the interface into two relaxed slabs, with the film still strained.", "shortest_distance_across_A": "The shortest distance between an atom of the substrate and one of the film.", "interface_dipole_eV": "How far joining raises the film's levels against the substrate's, from where a common vacuum level puts them."}, "search": ["the learned potential PET-MAD, with D3's dispersion, relaxed 32 placings of 2 pairs of endings, and has a work of separation of 2.57 J/m² for this one", "MoS₂ ends, before relaxing and in one cell of its face, in S, Mo at 1.6 Å", "TaB₂ ends, before relaxing and in one cell of its face, in Ta, B₂ at 1.7 Å"], "other_endings": [], "bonding": "shortest distance across 2.48 Å (Ta–S, the film's atom first); contacts within 1.17 times their covalent radii and 0.7 Å of both atoms' shortest: Ta–S 11.5 per nm² at 2.48 Å", "structure": {"cell_A": [[3.175, 0.0, 0.0], [-1.587, 2.749, 0.0], [0.0, 0.0, 50.4]], "symbols": "S Mo S S Mo S S Mo S S Mo S B B Ta B B Ta B B Ta B B Ta", "substrate_atoms": 12, "positions_from_the_learned_potential_A": [[1.59, 0.92, 7.62], [-0.0, 1.83, 9.18], [1.59, 0.92, 10.73], [-0.0, 1.83, 13.78], [1.59, 0.92, 15.34], [-0.0, 1.83, 16.9], [1.59, 0.92, 19.99], [-0.0, 1.83, 21.54], [1.59, 0.92, 23.1], [-0.0, 1.83, 26.02], [1.59, 0.91, 27.56], [0.0, 1.83, 29.16], [1.59, 0.92, 42.78], [-1.59, 2.75, 42.78], [0.0, 1.83, 41.19], [1.59, 0.92, 39.59], [-0.0, 0.0, 39.59], [0.0, 1.83, 37.98], [1.59, 0.92, 36.35], [0.0, 0.0, 36.35], [0.0, 1.83, 34.73], [1.59, 0.92, 33.1], [-0.0, 0.0, 33.1], [0.0, 1.83, 31.6]], "relaxed_positions_A": [[1.59, 0.92, 7.62], [-0.0, 1.83, 9.18], [1.59, 0.92, 10.73], [0.0, 1.83, 13.78], [1.59, 0.92, 15.34], [0.0, 1.83, 16.9], [1.59, 0.92, 19.99], [0.0, 1.83, 21.54], [1.59, 0.92, 23.1], [-0.0, 1.84, 26.11], [1.58, 0.92, 27.66], [-0.01, 1.84, 29.25], [1.6, 0.91, 42.88], [-1.58, 2.74, 42.88], [0.01, 1.83, 41.3], [1.6, 0.91, 39.69], [0.01, -0.0, 39.69], [0.01, 1.83, 38.09], [1.6, 0.91, 36.46], [0.01, -0.0, 36.46], [0.01, 1.83, 34.85], [1.6, 0.91, 33.2], [0.01, -0.0, 33.2], [0.01, 1.83, 31.74]], "largest_force_eV_per_A": 0.064}, "run_times": ["structure search with the learned potential PET-MAD and D3 (24 atoms): 61 s on 16 vCPUs (AMD EPYC).", "r²SCAN+rVV10 potentials and edges of a bulk crystal in our DFT code (6 atoms): 5 s on 16 vCPUs (Intel Xeon).", "HSE06 band edges of a bulk crystal in our DFT code (6 atoms): 6 s on 16 vCPUs (AMD EPYC).", "r²SCAN+rVV10 relaxation of a slab in our DFT code, 3 runs (12 to 24 atoms): 18 to 43 s each on 16 vCPUs (AMD EPYC).", "r²SCAN+rVV10 single point of a slab in our DFT code, 3 runs (12 to 24 atoms): 7 to 28 s each on 16 vCPUs (AMD EPYC)."]}